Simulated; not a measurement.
{"property": "nucleation of a metal on a surface: a small cluster, flat against heaped", "metal": "Sb", "atoms": 2, "substrate": "bare GaN(10-10)", "series": ["Sb clusters on bare GaN(10-10), by the number of atoms", "Clusters of 2 atoms on bare GaN(10-10), by the metal", "Clusters of 2 Sb atoms, by the substrate"], "slab": "The slab was cut from the bulk crystal, with 4 bilayers and a bare, relaxed back. The lowest 2 are held. Its cell has 96 atoms.", "method": "Plane-wave PAW DFT, with a dipole correction, a 2×2 k-mesh and 0.03 eV of Gaussian smearing, from which the energies are extrapolated to none. r²SCAN+rVV10 (cutoff 510 eV) chose the structures. PBEsol (510 eV) and rev-vdW-DF2 (510 eV) relaxed those again wherever they give a value, with no wider search. All are on r²SCAN+rVV10's lattice. HSE06+D3(BJ) (510 eV) gives single points on r²SCAN+rVV10's structures. In the DFT code each final energy had a search for lower electronic states with collinear spins, which doesn't try every magnetic order. There is no spin–orbit, zero-point or thermal term, and no vibrations were calculated. The free atom is in each method's lowest state, which needn't be the real atom's.", "search": "The learned potentials PET-MAD-S v1.6.0 and PET-OMat-S v1.0.0 (with D3) and a third one relaxed 350 random, grown and altered starts, and any that split or came within 4.3 Å of its periodic image was dropped. r²SCAN+rVV10 at 450 eV on a 1×1 k-mesh shifted off Γ began to relax 8 of their low structures, and went on with 2, of which 1 had the full settings. A potential also chose some of the relaxations' steps, but every structure here ends on DFT's own forces (at most 0.06 eV/Å, or 0.08 in the other relaxed methods).", "definitions": "A cluster is heaped if an atom sits on top of others, or stands over 1.2 Å above one and clearly further from the slab, so an upright one counts. Any other is called flat, and can be tilted, puckered or even three-dimensional. Either may be a saddle. One under which a bond of the slab has parted counts apart, as reacted. Reactions, alloying and defects weren't searched for. But for their difference, the energies are of the lower of flat and heaped, and a positive binding is a gain.", "known_errors": "This method missed our own marks against measurements. In r²SCAN+rVV10, dimers' binding on metals had a median error of 47% (0.09 eV; always guessing the measured median gives 34%), too strong in 6 of 14, with the right sign in 10 of 11 changes over 0.1 eV. Lone atoms' binding, nearly all on metals, had a median error of 26% (0.53 eV; always guessing the measured median gives 15%), too strong in 21 of 26, with the right sign in 48 of 62 changes over 0.1 eV. Whether the flat cluster of six is the lower gave the observed wetting in 50 of 59 pairs, and wrongly said 'wets' in 9 and 'does not wet' in 0, while guessing that metals alone are wetted gets 50. No nitride, silica or passivated face was among these. A search of twice the effort from another seed, on 25 random pairs of this sort, ended over 0.1 eV lower for 8 of 129 structures and as much higher for 1 (by at most 1.2 eV, or 11% of that one's binding against free atoms). It found 6 forms that the first hadn't, and missed 3. With a denser mesh (and a metal one layer thicker) or a wider sheet, the binding per atom of 12 clusters of four against free atoms moved by at most 0.09 eV (2%). Heaped less flat moved by at most 0.11 eV (10% of its mean size), but for one case whose new search missed the lowest heap, by 2.0 eV.", "energies_eV": {"binding per atom, against lone adatoms": {"r²SCAN+rVV10": 0.73, "PBEsol": 0.86, "rev-vdW-DF2": 0.78, "HSE06+D3(BJ)": 0.79}, "binding of the last atom, against a lone adatom": {"r²SCAN+rVV10": 1.46, "PBEsol": 1.73, "rev-vdW-DF2": 1.56, "HSE06+D3(BJ)": 1.58}, "binding per atom, against free atoms": {"r²SCAN+rVV10": 3.09, "PBEsol": 3.29, "rev-vdW-DF2": 3.23, "HSE06+D3(BJ)": 3.3}}, "agreement_on_the_sign": {"binding per atom, against lone adatoms": "all 4 methods agree"}, "forms_not_found": {"heaped": "Of the heaped structures that r²SCAN+rVV10 followed, 1 became flat."}, "structures_in_r²SCAN+rVV10": {"surface_cell_ang": [[10.85, 0.0], [-4.94, 9.09]], "flat": {"shape": "a line", "raised_atoms": 0, "distances_between_neighbours_ang": [2.93], "each_atom's_nearest_in_the_slab_ang": ["N 2.18", "N 2.18"], "heights_over_the_clean_slab's_highest_atom_but_H_ang": [1.89, 1.89], "largest_move_of_a_slab_atom_but_H_ang": 0.39, "bader_charge_e": 0.56, "atoms'_Hirshfeld_moments_muB": [0.0, 0.0], "moment_of_the_cell_muB": 0.0, "highest_filled_and_lowest_empty_level_on_the_mesh_from_the_vacuum_eV": [-5.03, -3.89], "binding_within_the_cluster_lifted_off_and_frozen_eV": 2.07, "binding_of_that_frozen_cluster_to_the_slab_eV": 4.11, "distance_to_its_periodic_image_ang": 8.4, "atoms_from_its_middle_ang": ["Sb 1.29 0.70 0.00", "Sb -1.29 -0.70 0.00"], "nearest_slab_atoms_ang": ["N -0.84 -1.73 -1.87", "N 1.91 -0.24 -1.87", "Ga 0.39 2.57 -1.78", "Ga -2.37 1.07 -1.78", "Ga 0.21 -0.40 -2.86", "Ga 3.08 1.11 -2.76", "Ga -2.61 -1.98 -2.76"]}}, "states_in_HSE06+D3(BJ)": {"flat": {"moment_of_the_cell_muB": 0.0, "highest_filled_and_lowest_empty_level_on_the_mesh_from_the_vacuum_eV": [-5.3, -3.48]}, "clean slab": {"band_edges_from_the_vacuum_on_a_2x2_mesh_through_Gamma_eV": [-6.27, -3.46]}}, "lone_adatom": {"binding_against_the_free_atom_eV": {"r²SCAN+rVV10": 2.36, "PBEsol": 2.42, "rev-vdW-DF2": 2.44, "HSE06+D3(BJ)": 2.51}, "in_r²SCAN+rVV10": {"each_atom's_nearest_in_the_slab_ang": ["N 2.17"], "heights_over_the_clean_slab's_highest_atom_but_H_ang": [1.9], "largest_move_of_a_slab_atom_but_H_ang": 0.42, "bader_charge_e": 0.32, "atoms'_Hirshfeld_moments_muB": [0.8], "moment_of_the_cell_muB": 1.0, "highest_filled_and_lowest_empty_level_on_the_mesh_from_the_vacuum_eV": [-5.21, -3.83]}}, "free_atom's_unpaired_electrons": {"r²SCAN+rVV10": 3.0, "PBEsol": 3.0, "rev-vdW-DF2": 3.0, "HSE06+D3(BJ)": 3.0}, "clean_slab_in_r²SCAN+rVV10": {"band_edges_from_the_vacuum_on_a_2x2_mesh_through_Gamma_eV": [-5.87, -3.91]}, "run_times": ["relaxations with a learned potential, and not DFT, 5 runs (97 to 98 atoms): 1 to 5 s each on one shared H100.", "search for a cluster's structures on the learned potential PET-MAD-S v1.6.0, 2 runs (97 to 98 atoms): 184 to 344 s each on 8 vCPUs (AMD EPYC).", "search for a cluster's structures on the learned potential PET-OMat-S v1.0.0, 2 runs (97 to 98 atoms): 149 to 249 s each on 8 vCPUs (AMD EPYC).", "r²SCAN+rVV10 points of a first look at a cluster, in the DFT code, 7 runs (97 to 98 atoms): 124 to 306 s each on 8 vCPUs (AMD EPYC, AMD EPYC 9755, Intel Xeon).", "r²SCAN+rVV10 points of a first look at a cluster (first steps chosen on PET-OMat-S v1.0.0, corrected to them), in the DFT code, 5 runs (97 to 98 atoms): 154 to 236 s each on 8 vCPUs (AMD EPYC, AMD EPYC 9755, Intel Xeon).", "r²SCAN+rVV10 points of a first look at a cluster (first steps chosen on PET-MAD-S v1.6.0, corrected to them), in the DFT code, 4 runs (97 to 98 atoms): 141 to 245 s each on 8 vCPUs (AMD EPYC 9755, Intel Xeon).", "r²SCAN+rVV10 points that relax a cluster, in the DFT code (98 atoms): 44 s on 8 vCPUs (AMD EPYC 9755).", "r²SCAN+rVV10 points that relax a cluster (first steps chosen on PET-OMat-S v1.0.0, corrected to them), in the DFT code, 2 runs (97 to 98 atoms): 77 to 236 s each on 8 vCPUs (AMD EPYC, AMD EPYC 9755).", "r²SCAN+rVV10 points that relax a cluster, with the search for lower states, in the DFT code (98 atoms): 261 s on 16 vCPUs (Intel Xeon).", "PBEsol points that relax a cluster, with the search for lower states, in the DFT code (98 atoms): 227 s on 16 vCPUs (Intel Xeon 6975P-C).", "rev-vdW-DF2 points that relax a cluster, with the search for lower states, in the DFT code (98 atoms): 295 s on 16 vCPUs (Intel Xeon).", "HSE06+D3(BJ) single point of a cluster on its slab, with the search for lower states, in the DFT code, 2 runs (97 to 98 atoms): 827 to 929 s each on 32 vCPUs (AMD EPYC, Intel Xeon).", "r²SCAN+rVV10 single points of a cluster lifted off its slab, with the search for lower states, in the DFT code (2 atoms): 41 s on 8 vCPUs (AMD EPYC).", "r²SCAN+rVV10 relaxation of a clean slab (96 atoms): 117 s on 16 vCPUs (AMD EPYC).", "test of whether clusters break a slab's bonds, on the learned potential PET-MAD-S v1.6.0 (100 atoms): 149 s on 4 vCPUs (AMD EPYC).", "test of whether clusters break a slab's bonds, on the learned potential PET-OMat-S v1.0.0 (100 atoms): 57 s on 4 vCPUs (Intel Xeon).", "drawing of a cluster's random starts, 14 runs (97 to 102 atoms): 3 to 6 s each on 4 vCPUs (AMD EPYC, Intel Xeon).", "r²SCAN+rVV10 points that relax a cluster, with the search for lower states (first steps chosen on PET-OMat-S v1.0.0, corrected to them), in the DFT code (97 atoms): 240 s on 16 vCPUs (Intel Xeon).", "PBEsol relaxation of a clean slab, 2 runs (96 atoms): 19 to 77 s each on 16 vCPUs (AMD EPYC).", "PBEsol points that relax a cluster, with the search for lower states (first steps chosen on PET-OMat-S v1.0.0, corrected to them), in the DFT code (97 atoms): 117 s on 16 vCPUs (AMD EPYC).", "rev-vdW-DF2 relaxation of a clean slab, 2 runs (96 atoms): 31 to 127 s each on 16 vCPUs (AMD EPYC).", "rev-vdW-DF2 points that relax a cluster, with the search for lower states (first steps chosen on PET-OMat-S v1.0.0, corrected to them), in the DFT code (97 atoms): 212 s on 16 vCPUs (Intel Xeon).", "r²SCAN+rVV10 single point of a clean slab, with the search for lower states, in the DFT code (96 atoms): 79 s on 16 vCPUs (AMD EPYC).", "r²SCAN+rVV10 states of a free atom in the DFT code (1 atoms): 122 s on 8 vCPUs (AMD EPYC).", "r²SCAN+rVV10 single point of a clean slab, for its band edges, in the DFT code (96 atoms): 9 s on one H200.", "PBEsol single point of a clean slab, with the search for lower states, in the DFT code (96 atoms): 59 s on 16 vCPUs (AMD EPYC).", "PBEsol states of a free atom in the DFT code (1 atoms): 46 s on 8 vCPUs (Intel Xeon).", "rev-vdW-DF2 single point of a clean slab, with the search for lower states, in the DFT code (96 atoms): 70 s on 16 vCPUs (AMD EPYC).", "rev-vdW-DF2 states of a free atom in the DFT code (1 atoms): 109 s on 8 vCPUs (Intel Xeon).", "HSE06+D3(BJ) single point of a clean slab, with the search for lower states, in the DFT code (96 atoms): 40 s on one H100.", "HSE06+D3(BJ) states of a free atom in the DFT code (1 atoms): 38 s on 8 vCPUs (Intel Xeon).", "HSE06+D3(BJ) single point of a clean slab, for its band edges, in the DFT code (96 atoms): 11 s on one H100."]}